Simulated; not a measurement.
{"material": "Pnma NiGe(101) on P4₂/mnm MnO₂(110)", "family": "metals on semiconductors and insulators", "design": {"substrate": "MnO2", "film": "NiGe", "fit": 1}, "method": "One abrupt interface between two stoichiometric slabs in vacuum, at 0 K, with the film strained to the substrate. Indices are on the axes of each space group's standard setting. Each crystal was relaxed beforehand in r²SCAN+rVV10 in VASP. The learned potential PET-MAD ranked its faces and endings, and with D3 chose the arrangement, and but for magnetic metals and some other magnets set the film's thinning and inner displacements and each slab's far face, which DFT holds as they are. r²SCAN+rVV10 in our DFT code (PAW, 480 eV, dipole correction) relaxed up to 6 Å on each side of the interface, and the same atoms of each slab alone, for up to three pairs of endings. The values are those of the pair with the highest work of separation less the cost of its two cuts, which is the potential's less what the bare slabs gain in DFT. Band edges are those of the unstrained bulk crystals in HSE06, plus any spin–orbit shift from r²SCAN in VASP, lined up by the atoms' potentials in each slab's middle, and followed to the interface along any field there.", "check_against_measurements": {"summary": "The barriers were compared with published measurements on 249 pairs, whatever face was measured and with a pair's two barriers related by its measured gap, and were 0.45 eV off for electrons and 0.53 for holes (root mean square), with the largest misses on wide gaps. Their differences between two substrates under one metal beat predicting none, though for electrons only narrowly without the gaps of over 5 eV, but those between two metals on one substrate didn't: they were 0.44 eV off against 0.38, though 70% of those measured at 0.2 eV or more had the right sign. The works were compared with those of 62 pairs, mostly from liquid drops on ceramics or glass and then raised by 28% (the median by which the solid metals' calculated surface energies exceed their liquids' measured surface tensions), and were 0.76 J/m² too high on average, most of all on nitrides, SiC and diamond, and their differences were worse than predicting none (1.04 against 0.54 J/m²). The dipole is unchecked. Where two metals' barriers were calculated to differ by 0.65 eV or more, the measured difference was typically a third of that, so a ranking of metals is the calculation's, and may not hold in real contacts. The 25 electron barriers that were calculated at 0.6 eV or less, with 1.5 eV or more for holes, were 0.5 eV too low on average. About a fifth of the library was added after this comparison: most of its magnets, ordered alloys and semimetals, every crystal of over 24 atoms, and those with Pr, Nd or a noble gas. Eleven electron barriers with those metals, seven of them Cr's, were then 0.77 eV off, or 0.43 without Cr on BN, which was 2.2 eV too low. Three more were stopped unfinished.", "properties": {"electron barrier": {"bar": "missed, with an error in a change of substrate of 0.63 eV, against a bar of 0.40 and 1.31 for predicting no change", "least_change_taken_as_resolved": "0.65 eV"}, "hole barrier": {"bar": "missed, with an error in a change of substrate of 0.80 eV, against a bar of 0.40 and 1.71 for predicting no change", "least_change_taken_as_resolved": "0.8 eV"}}, "failed": {"a barrier's change between two metals on one substrate": "an error of 0.44 eV, against a bar of 0.40 and 0.38 for predicting no change", "work of separation": "an error in a change of 1.04 J/m², against a bar of 0.45 and 0.54 for predicting no change"}}, "known_limit": "Against measurements of liquid metals on crystals with a gap, this method's works of separation did worse than predicting no change. They are those of ideal, clean faces, and can be many times the measured ones, above all on diamond, SiC and nitrides.", "warnings": ["HSE06 can miss a magnet's gap by over 1 eV. It makes those of iron(III)'s and chromium(III)'s oxides too wide, and those of manganese(II)'s compounds too narrow.", "Nothing tests how far the two crystals would react in time, or whether this interface could be grown. Other faces, endings or oxygen contents can give very different values."], "caution": "Some of these results are doubtful; see the notes after them.", "substrate": {"formula": "MnO2", "space_group": "P4_2/mnm", "lattice_lengths_A": [4.381, 4.381, 2.862], "face": "(110)", "cells_in_the_ending": 1, "outer_planes_before_relaxing": "O, Mn₂O₂ at 1.2 Å, O at 2.4 Å", "on_the_relaxed_bare_face": "each element's outermost atom lies at a depth of 0.0 Å for O and 1.1 Å for Mn", "space_group_note": "The group is that without the spins. The cell was relaxed in a magnetic order of lower symmetry.", "hse06_gap_eV": 1.77, "r2scan_rvv10_gap_without_spin_orbit_coupling_eV": 0.38, "spin_orbit_coupling_included": false, "bare_ionisation_energy_eV": 8.55, "bare_electron_affinity_eV": 6.78}, "film": {"formula": "NiGe", "space_group": "Pnma", "lattice_lengths_A": [5.315, 3.426, 5.777], "face": "(101)", "cells_in_the_ending": 1, "outer_planes_before_relaxing": "Ni₂Ge, Ge at 0.8 Å, Ge at 1.6 Å, Ni₂Ge at 2.4 Å", "on_the_relaxed_bare_face": "each element's outermost atom lies at a depth of 0.0 Å for Ge and 0.1 Å for Ni", "note": "The lattice lengths are the unstrained crystal's, and the bare levels the strained film's.", "bare_work_function_eV": 4.73}, "fit": "2 cells of NiGe(101) on 3 of MnO₂(110), with [010] along [1-11], in 53.2 Å² and 174 atoms; the film is strained by +0.7% and −1.8% in the plane and +0.5% along its normal", "values": {"electron_barrier_eV": 0.39, "hole_barrier_eV": 1.38, "work_of_separation_J_per_m2": 2.11, "shortest_distance_across_A": 1.81, "interface_dipole_eV": -2.44}, "standard_errors": {"electron_barrier_eV": 0.2, "hole_barrier_eV": 0.2, "interface_dipole_eV": 0.2}, "definitions": {"electron_barrier_eV": "The substrate's conduction edge less the Fermi level.", "hole_barrier_eV": "The Fermi level less the substrate's valence edge.", "work_of_separation_J_per_m2": "The energy to part the interface into two relaxed slabs, with the film still strained.", "shortest_distance_across_A": "The shortest distance between an atom of the substrate and one of the film.", "interface_dipole_eV": "How far joining raises the film's levels against the substrate's, from where a common vacuum level puts them.", "standard_errors": "Rough allowances for tied endings, a field in a slab, charge in r²SCAN's bands or a semimetal's gap on the k-mesh. They aren't statistical, and leave out the method's own error."}, "search": ["the learned potential PET-MAD, with D3's dispersion, relaxed 32 placings of 2 pairs of endings, and has a work of separation of 1.37 J/m² for this one", "MnO₂ ends, before relaxing and in one cell of its face, in O, Mn₂O₂ at 1.2 Å, O at 2.4 Å", "NiGe ends, before relaxing and in one cell of its face, in Ni₂Ge, Ge at 0.8 Å, Ge at 1.6 Å, Ni₂Ge at 2.4 Å", "the potential has no spin, and was given Ge in place of Mn"], "other_endings": ["in the same DFT with NiGe ending in Ge, Ni₂Ge at 0.8 Å, Ni₂Ge at 2.3 Å, which ranks 0.10 J/m² behind: electron barrier 0.34 eV, hole barrier 1.44 eV, dipole −2.15 eV and work of separation 1.87 J/m², with a bare work function of 4.97 eV for NiGe and Ge–O nearest across (its joined cell's furthest atom, of Ge, moved 0.60 Å; less sure, for charge in r²SCAN's own bands and states deep in a bare slab's gap)"], "bonding": "shortest distance across 1.81 Å (Ni–O, the film's atom first); contacts within 1.17 times their covalent radii and 0.7 Å of both atoms' shortest: Ni–O 3.8 per nm² at 1.81–1.86 Å, Ge–O 3.8 per nm² at 1.85–2.01 Å, Ni–Mn 3.8 per nm² at 2.90–3.04 Å", "magnetism": ["bulk MnO₂ is antiferromagnetic, with 2.7 µB on Mn, which came lowest from 7 collinear starts in VASP's r²SCAN before it was relaxed, by 5 meV for each magnetic atom; longer and non-collinear orders weren't tried, and the real crystal's may differ", "in our DFT code's spheres, which differ from VASP's, its magnetic atoms nearest the interface have 2.4 to 3.0 µB on Mn, against 2.3 to 2.4 µB on Mn at the bare face; inside the slab they have 2.4 µB on Mn", "MnO₂'s cells are counted as magnetic ones, and its slab's moments needn't cancel", "with spins started as in the bulk, the joined cell has −2.8 µB, and its parts −0.5"], "moments_of_the_structures_atoms_bohr_magnetons": [0.12, 2.32, -2.44, -0.03, -0.03, 0.03, 0.02, 2.32, -2.41, -0.02, -0.02, 0.06, 0.06, 2.4, -2.4, -0.05, -0.05, 0.05, 0.05, 2.39, -2.4, -0.05, -0.05, 0.05, 0.05, 2.39, -2.42, -0.04, -0.04, 0.04, 0.05, 2.32, -2.4, -0.05, -0.05, -0.0, 0.07, 2.36, -2.9, -0.04, -0.01, -0.01, 0.12, 2.32, -2.44, -0.03, -0.03, 0.03, 0.02, 2.32, -2.41, -0.02, -0.02, 0.06, 0.06, 2.4, -2.4, -0.05, -0.05, 0.05, 0.05, 2.39, -2.4, -0.05, -0.05, 0.05, 0.05, 2.39, -2.42, -0.04, -0.04, 0.04, 0.06, 2.32, -2.4, -0.05, -0.05, -0.01, 0.08, 2.41, -2.83, -0.04, -0.04, 0.03, 0.12, 2.32, -2.44, -0.03, -0.03, 0.03, 0.02, 2.32, -2.41, -0.02, -0.02, 0.06, 0.06, 2.4, -2.4, -0.05, -0.05, 0.05, 0.05, 2.39, -2.4, -0.05, -0.05, 0.05, 0.05, 2.39, -2.42, -0.04, -0.04, 0.04, 0.05, 2.32, -2.4, -0.05, -0.05, 0.02, 0.07, 2.39, -3.02, -0.02, -0.03, 0.07, -0.01, -0.01, -0.0, -0.0, -0.0, 0.0, -0.0, 0.0, 0.0, -0.0, -0.0, -0.0, 0.0, 0.0, -0.0, 0.0, -0.02, -0.01, -0.0, -0.0, 0.02, 0.0, 0.02, -0.07, -0.01, -0.01, -0.0, -0.0, -0.0, 0.0, -0.01, -0.0, 0.0, -0.0, -0.0, 0.0, -0.0, 0.0, 0.01, 0.0, -0.01, 0.0, 0.0, -0.0, 0.01, 0.01, -0.02, -0.08], "structure": {"cell_A": [[2.862, 6.195, 0.0], [-5.725, 6.195, 0.0], [0.0, 0.0, 48.0]], "symbols": "O Mn Mn O O O O Mn Mn O O O O Mn Mn O O O O Mn Mn O O O O Mn Mn O O O O Mn Mn O O O O Mn Mn O O O O Mn Mn O O O O Mn Mn O O O O Mn Mn O O O O Mn Mn O O O O Mn Mn O O O O Mn Mn O O O O Mn Mn O O O O Mn Mn O O O O Mn Mn O O O O Mn Mn O O O O Mn Mn O O O O Mn Mn O O O O Mn Mn O O O O Mn Mn O O O Ni Ni Ge Ge Ge Ge Ni Ni Ni Ni Ge Ge Ge Ge Ni Ni Ni Ni Ge Ge Ge Ge Ni Ni Ni Ni Ge Ge Ge Ge Ni Ni Ni Ni Ge Ge Ge Ge Ni Ni Ni Ni Ge Ge Ge Ge Ni Ni", "substrate_atoms": 126, "positions_from_the_learned_potential_A": [[-1.43, 6.2, 7.4], [-2.86, 6.19, 8.47], [-1.43, 9.29, 8.79], [-2.86, 10.44, 8.49], [-2.86, 8.14, 8.5], [-1.43, 6.19, 9.84], [-1.43, 9.29, 10.59], [-2.86, 9.29, 11.83], [-1.43, 6.19, 11.72], [-2.86, 7.41, 11.77], [-2.86, 11.17, 11.77], [-1.43, 9.29, 12.99], [-1.43, 6.2, 13.67], [-2.86, 6.2, 14.88], [-1.43, 9.29, 14.88], [-2.86, 10.5, 14.88], [-2.86, 8.08, 14.88], [-1.43, 6.2, 16.09], [-1.43, 9.29, 16.77], [-2.86, 9.29, 17.98], [-1.43, 6.2, 17.98], [-2.86, 7.41, 17.98], [-2.86, 11.18, 17.98], [-1.43, 9.29, 19.19], [-1.43, 6.2, 19.86], [-2.86, 6.2, 21.07], [-1.43, 9.29, 21.07], [-2.86, 10.5, 21.07], [-2.86, 8.08, 21.07], [-1.43, 6.2, 22.29], [-1.43, 9.29, 22.96], [-2.92, 9.29, 24.2], [-1.43, 6.2, 24.18], [-2.85, 7.39, 24.21], [-2.85, 11.19, 24.22], [-1.42, 9.28, 25.37], [-1.4, 6.22, 26.15], [-2.83, 6.23, 27.34], [-1.46, 9.3, 27.14], [-2.81, 10.48, 27.54], [-2.83, 8.13, 27.51], [-4.27, 6.25, 28.56], [-4.3, 6.2, 7.4], [2.86, 6.19, 8.47], [-4.29, 9.29, 8.79], [-0.0, 4.24, 8.49], [0.0, 1.95, 8.5], [-4.29, 6.19, 9.84], [1.43, 3.1, 10.59], [-0.0, 3.1, 11.83], [-4.29, 6.19, 11.72], [-0.0, 1.22, 11.77], [-0.0, 4.97, 11.77], [1.43, 3.1, 12.99], [-4.29, 6.2, 13.67], [0.0, 0.0, 14.88], [1.43, 3.1, 14.88], [0.0, 4.31, 14.88], [0.0, 1.89, 14.88], [-4.29, 6.2, 16.09], [1.43, 3.1, 16.77], [0.0, 3.1, 17.98], [-4.29, 6.2, 17.98], [0.0, 1.21, 17.98], [0.0, 4.98, 17.98], [1.43, 3.1, 19.19], [-4.29, 6.2, 19.86], [0.0, 0.0, 21.07], [1.43, 3.1, 21.07], [0.0, 4.31, 21.07], [0.0, 1.89, 21.07], [-4.29, 6.2, 22.29], [1.43, 3.1, 22.96], [0.06, 3.09, 24.2], [-4.3, 6.2, 24.18], [-0.02, 1.2, 24.22], [-0.01, 5.0, 24.21], [1.43, 3.1, 25.38], [-4.29, 6.19, 26.15], [2.85, 6.2, 27.35], [1.4, 3.11, 28.13], [-0.04, 4.27, 27.49], [-0.04, 1.92, 27.49], [1.49, 6.15, 28.63], [1.43, 6.2, 7.4], [-0.0, 6.19, 8.47], [-1.43, 3.1, 8.79], [-2.86, 4.24, 8.49], [0.0, 8.14, 8.5], [1.43, 6.19, 9.84], [-1.43, 3.1, 10.59], [-0.0, 9.29, 11.83], [1.43, 6.19, 11.72], [-0.0, 7.41, 11.77], [-2.86, 4.97, 11.77], [-1.43, 3.1, 12.99], [1.43, 6.2, 13.67], [0.0, 6.2, 14.88], [-1.43, 3.1, 14.88], [-2.86, 4.31, 14.88], [0.0, 8.08, 14.88], [1.43, 6.2, 16.09], [-1.43, 3.1, 16.77], [-2.86, 3.1, 17.98], [1.43, 6.2, 17.98], [0.0, 7.41, 17.98], [-2.86, 4.98, 17.98], [-1.43, 3.1, 19.19], [1.43, 6.2, 19.86], [0.0, 6.2, 21.07], [-1.43, 3.1, 21.07], [-2.86, 4.31, 21.07], [0.0, 8.08, 21.07], [1.43, 6.2, 22.29], [-1.43, 3.1, 22.96], [-2.86, 3.1, 24.09], [1.43, 6.19, 24.19], [0.0, 7.41, 24.21], [-2.86, 4.98, 24.23], [-1.45, 3.1, 25.37], [1.41, 6.2, 26.17], [0.01, 6.17, 27.46], [-1.4, 3.09, 27.13], [-2.86, 4.27, 27.44], [0.01, 8.13, 27.52], [-1.46, 6.18, 28.6], [0.08, 9.05, 40.48], [-4.24, 9.06, 40.42], [-2.04, 9.94, 40.6], [-0.67, 1.98, 39.94], [-1.88, 4.31, 38.98], [-4.77, 5.6, 38.33], [-1.16, 9.59, 38.18], [0.25, 3.42, 38.16], [-3.2, 10.5, 36.71], [-1.82, 4.33, 36.65], [-1.03, 2.11, 36.58], [-1.07, 9.59, 35.88], [-5.14, 5.76, 35.06], [-0.87, 3.95, 34.42], [-0.1, 1.73, 34.3], [-3.0, 4.87, 34.24], [-2.09, 2.69, 32.83], [-5.09, 5.77, 32.74], [-1.4, 9.74, 32.71], [0.01, 1.72, 31.95], [-1.03, 3.98, 30.94], [-4.2, 5.44, 30.29], [-0.4, 9.54, 30.58], [1.11, 3.1, 30.42], [-1.35, 5.95, 40.48], [-2.81, 12.16, 40.42], [-3.47, 6.84, 40.6], [0.76, 5.07, 39.94], [-0.45, 7.41, 38.98], [-3.33, 8.7, 38.33], [-2.59, 6.49, 38.18], [1.68, 6.52, 38.16], [-4.63, 7.4, 36.71], [-0.39, 7.42, 36.65], [0.4, 5.21, 36.58], [-2.5, 6.49, 35.88], [-3.71, 8.85, 35.07], [0.55, 7.04, 34.35], [1.34, 4.82, 34.32], [-1.58, 7.92, 34.25], [-0.7, 5.67, 32.78], [-3.58, 8.81, 32.76], [-2.82, 6.59, 32.59], [1.42, 4.76, 32.01], [0.13, 7.28, 31.16], [-2.49, 8.48, 30.49], [-1.89, 6.13, 30.48], [2.16, 6.25, 30.46]], "relaxed_positions_A": [[-1.43, 6.2, 7.4], [-2.86, 6.19, 8.47], [-1.43, 9.29, 8.79], [-2.86, 10.44, 8.49], [-2.86, 8.14, 8.5], [-1.43, 6.19, 9.84], [-1.43, 9.29, 10.59], [-2.86, 9.29, 11.83], [-1.43, 6.19, 11.72], [-2.86, 7.41, 11.77], [-2.86, 11.17, 11.77], [-1.43, 9.29, 12.99], [-1.43, 6.2, 13.67], [-2.86, 6.2, 14.88], [-1.43, 9.29, 14.88], [-2.86, 10.5, 14.88], [-2.86, 8.08, 14.88], [-1.43, 6.2, 16.09], [-1.43, 9.29, 16.77], [-2.86, 9.29, 17.98], [-1.43, 6.2, 17.98], [-2.86, 7.41, 17.98], [-2.86, 11.18, 17.98], [-1.43, 9.29, 19.19], [-1.43, 6.2, 19.86], [-2.86, 6.2, 21.07], [-1.43, 9.29, 21.07], [-2.86, 10.5, 21.07], [-2.86, 8.08, 21.07], [-1.43, 6.2, 22.29], [-1.43, 9.29, 22.96], [-2.86, 9.29, 24.17], [-1.43, 6.2, 24.16], [-2.86, 7.41, 24.16], [-2.86, 11.19, 24.22], [-1.43, 9.25, 25.36], [-1.42, 6.31, 26.1], [-2.84, 6.18, 27.26], [-1.41, 9.36, 27.26], [-2.86, 10.57, 27.34], [-2.87, 8.13, 27.66], [-4.3, 6.18, 28.54], [-4.3, 6.2, 7.4], [2.86, 6.19, 8.47], [-4.29, 9.29, 8.79], [-0.0, 4.24, 8.49], [0.0, 1.95, 8.5], [-4.29, 6.19, 9.84], [1.43, 3.1, 10.59], [-0.0, 3.1, 11.83], [-4.29, 6.19, 11.72], [-0.0, 1.22, 11.77], [-0.0, 4.97, 11.77], [1.43, 3.1, 12.99], [-4.29, 6.2, 13.67], [0.0, 0.0, 14.88], [1.43, 3.1, 14.88], [0.0, 4.31, 14.88], [0.0, 1.89, 14.88], [-4.29, 6.2, 16.09], [1.43, 3.1, 16.77], [0.0, 3.1, 17.98], [-4.29, 6.2, 17.98], [0.0, 1.21, 17.98], [0.0, 4.98, 17.98], [1.43, 3.1, 19.19], [-4.29, 6.2, 19.86], [0.0, 0.0, 21.07], [1.43, 3.1, 21.07], [0.0, 4.31, 21.07], [0.0, 1.89, 21.07], [-4.29, 6.2, 22.29], [1.43, 3.1, 22.96], [-0.0, 3.09, 24.16], [-4.29, 6.2, 24.17], [-0.0, 1.21, 24.16], [0.0, 4.99, 24.21], [1.43, 3.07, 25.37], [-4.29, 6.31, 26.09], [2.84, 6.25, 27.27], [1.41, 3.19, 27.27], [0.0, 4.38, 27.41], [0.02, 1.96, 27.59], [1.47, 6.2, 28.54], [1.43, 6.2, 7.4], [-0.0, 6.19, 8.47], [-1.43, 3.1, 8.79], [-2.86, 4.24, 8.49], [0.0, 8.14, 8.5], [1.43, 6.19, 9.84], [-1.43, 3.1, 10.59], [-0.0, 9.29, 11.83], [1.43, 6.19, 11.72], [-0.0, 7.41, 11.77], [-2.86, 4.97, 11.77], [-1.43, 3.1, 12.99], [1.43, 6.2, 13.67], [0.0, 6.2, 14.88], [-1.43, 3.1, 14.88], [-2.86, 4.31, 14.88], [0.0, 8.08, 14.88], [1.43, 6.2, 16.09], [-1.43, 3.1, 16.77], [-2.86, 3.1, 17.98], [1.43, 6.2, 17.98], [0.0, 7.41, 17.98], [-2.86, 4.98, 17.98], [-1.43, 3.1, 19.19], [1.43, 6.2, 19.86], [0.0, 6.2, 21.07], [-1.43, 3.1, 21.07], [-2.86, 4.31, 21.07], [0.0, 8.08, 21.07], [1.43, 6.2, 22.29], [-1.43, 3.1, 22.96], [-2.86, 3.1, 24.16], [1.43, 6.2, 24.17], [-0.0, 7.4, 24.16], [-2.86, 4.99, 24.22], [-1.43, 3.07, 25.36], [1.41, 6.31, 26.1], [-0.0, 6.25, 27.35], [-1.43, 3.14, 27.3], [-2.86, 4.36, 27.33], [-0.01, 8.14, 27.6], [-1.47, 6.14, 28.52], [-0.26, 8.89, 40.23], [-4.57, 8.9, 40.17], [-2.38, 9.78, 40.36], [-1.01, 1.82, 39.69], [-2.21, 4.15, 38.73], [-5.1, 5.44, 38.08], [-1.49, 9.43, 37.94], [-0.09, 3.26, 37.91], [-3.54, 10.34, 36.46], [-2.16, 4.17, 36.4], [-1.37, 1.95, 36.33], [-1.41, 9.43, 35.63], [-5.48, 5.6, 34.8], [-1.2, 3.79, 34.22], [-0.42, 1.57, 34.05], [-3.35, 4.71, 33.96], [-2.42, 2.63, 32.56], [-5.38, 5.59, 32.47], [-1.77, 9.54, 32.4], [-0.32, 1.59, 31.71], [-1.56, 3.91, 30.64], [-4.34, 5.18, 30.1], [-0.86, 9.12, 30.24], [0.58, 2.97, 30.04], [-1.69, 5.79, 40.23], [-3.14, 12.0, 40.17], [-3.81, 6.68, 40.36], [0.42, 4.91, 39.69], [-0.78, 7.25, 38.73], [-3.67, 8.54, 38.08], [-2.93, 6.33, 37.94], [1.34, 6.36, 37.91], [-4.97, 7.24, 36.46], [-0.72, 7.26, 36.4], [0.06, 5.05, 36.33], [-2.84, 6.33, 35.63], [-4.05, 8.7, 34.86], [0.22, 6.89, 34.1], [1.0, 4.67, 34.05], [-1.91, 7.76, 34.0], [-1.06, 5.44, 32.53], [-3.97, 8.66, 32.59], [-3.15, 6.48, 32.31], [1.06, 4.55, 31.7], [-0.04, 7.07, 31.07], [-2.99, 8.39, 29.64], [-2.03, 6.25, 30.29], [1.97, 6.07, 30.27]], "largest_force_eV_per_A": 0.061}, "notes_on_the_results": {"warnings": ["Alone, the slab of MnO₂ has states deep in its gap, as a face that isn't fully reconstructed does. Its bare levels, the dipole and the work may therefore be far from a real surface's, and so may the line-up where the crystals hardly bond.", "The Fermi level has reached r²SCAN's own conduction band, whose carriers hold it back, so the barriers are less sure. The edges are read just behind the relaxed atoms."]}, "run_times": ["structure search with the learned potential PET-MAD and D3 (174 atoms): 483 s on 16 vCPUs (AMD EPYC).", "r²SCAN+rVV10 potentials and edges of a bulk crystal in our DFT code (6 atoms): 7 s on 16 vCPUs (AMD EPYC).", "HSE06 band edges of a bulk crystal in our DFT code (6 atoms): 12 s on 16 vCPUs (AMD EPYC).", "r²SCAN+rVV10 relaxation of a slab in our DFT code, 9 runs (48 to 174 atoms): 59 to 4,015 s each on 16 vCPUs (AMD EPYC).", "r²SCAN+rVV10 single point of a slab in our DFT code, 3 runs (126 to 174 atoms): 297 to 897 s each on 60 vCPUs (AMD EPYC, Intel Xeon).", "r²SCAN+rVV10 single point of a slab in our DFT code, 2 runs (48 atoms): 48 to 55 s each on 16 vCPUs (AMD EPYC)."]}